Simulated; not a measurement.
{"material": "R-3m NaN₃(01-12) on Pbcm PbO(100)", "family": "junctions of semiconductors and insulators", "design": {"substrate": "PbO", "film": "NaN3", "fit": 1}, "method": "One abrupt interface between two stoichiometric slabs in vacuum, at 0 K, with the film strained to the substrate. Indices are on the axes of each space group's standard setting. Each crystal was relaxed beforehand in r²SCAN+rVV10 in VASP. The learned potential PET-MAD ranked its faces and endings, and with D3 chose the arrangement, and but for magnetic metals and some other magnets set the film's thinning and inner displacements and each slab's far face, which DFT holds as they are. r²SCAN+rVV10 in our DFT code (PAW, 480 eV, dipole correction) relaxed up to 6 Å on each side of the interface, and the same atoms of each slab alone, for up to three pairs of endings. The values are those of the pair with the highest work of separation less the cost of its two cuts, which is the potential's less what the bare slabs gain in DFT. Band edges are those of the unstrained bulk crystals in HSE06, plus any spin–orbit shift from r²SCAN in VASP, lined up by the atoms' potentials in each slab's middle, and followed to the interface along any field there.", "check_against_measurements": {"summary": "The valence offsets were compared with published measurements on 103 pairs, whatever face was measured, and the conduction offsets on 40, many of them derived from measured gaps. They were 0.91 and 0.93 eV off (root mean square). Half of the valence offsets were within 0.38 eV, but 19 missed by over 1 eV, and the worst by 3.9 eV. Sorted afterwards, those with a face that is said to be made neutral by a partly filled plane, or with a warning of a field, did no better than predicting no change, and those with a gap of over 6 eV were about 1.2 eV off. The work and the dipole are unchecked. About a fifth of the library was added after this comparison: most of its magnets, ordered alloys and semimetals, every crystal of over 24 atoms, and those with Pr, Nd or a noble gas.", "properties": {"valence offset": {"bar": "missed, with a mean error in a change of 0.92 eV, against a bar of 0.35 and 1.76 for predicting no change", "least_change_taken_as_resolved": "0.95 eV"}, "conduction offset": {"bar": "missed, with a mean error in a change of 0.70 eV, against a bar of 0.35 and 1.42 for predicting no change", "least_change_taken_as_resolved": "0.95 eV"}}}, "known_limit": "Our DFT code often warns that a k-mesh, which is shifted off Γ, lacks the crystal's symmetry. For 107 bulk crystals with that warning, the HSE06 gaps were within 0.1 eV of VASP's. Its effect on the slabs is untested.", "warnings": ["Nothing tests how far the two crystals would react in time, or whether this interface could be grown. Other faces, endings or oxygen contents can give very different values."], "substrate": {"formula": "PbO", "space_group": "Pbcm", "lattice_lengths_A": [5.915, 5.502, 4.724], "face": "(100)", "cells_in_the_ending": 1, "outer_planes_before_relaxing": "Pb₂, O₂ at 0.6 Å, O₂ at 2.2 Å, Pb₂ at 2.7 Å", "on_the_relaxed_bare_face": "each element's outermost atom lies at a depth of 0.0 Å for Pb and 0.6 Å for O", "hse06_gap_eV": 2.9, "r2scan_rvv10_gap_without_spin_orbit_coupling_eV": 2.45, "spin_orbit_coupling_included": true, "bare_ionisation_energy_eV": 5.44, "bare_electron_affinity_eV": 2.55}, "film": {"formula": "NaN3", "space_group": "R-3m", "lattice_lengths_A": [3.551, 3.551, 15.253], "face": "(01-12)", "cells_in_the_ending": 1, "outer_planes_before_relaxing": "N, NaN at 0.4 Å, N at 0.9 Å, N at 2.9 Å", "on_the_relaxed_bare_face": "each element's outermost atom lies at a depth of 0.0 Å for N and 0.3 Å for Na", "note": "The lattice lengths are the unstrained crystal's, and the bare levels the strained film's.", "hse06_gap_eV": 5.24, "r2scan_rvv10_gap_without_spin_orbit_coupling_eV": 4.34, "spin_orbit_coupling_included": false, "bare_ionisation_energy_eV": 5.92, "bare_electron_affinity_eV": 0.68}, "fit": "4 cells of NaN₃(01-12) on 3 of PbO(100), with [01-1-1] along [010], in 78.0 Å² and 208 atoms; the film is strained by +0.4% and −0.2% in the plane and −0.1% along its normal", "values": {"valence_offset_eV": -0.84, "conduction_offset_eV": 1.49, "work_of_separation_J_per_m2": 0.26, "shortest_distance_across_A": 3.34, "interface_dipole_eV": -0.37, "alignment": "straddling (type I), with the lower conduction edge in PbO and the higher valence edge in PbO"}, "standard_errors": {}, "definitions": {"valence_offset_eV": "The film's valence edge less the substrate's.", "conduction_offset_eV": "The film's conduction edge less the substrate's.", "work_of_separation_J_per_m2": "The energy to part the interface into two relaxed slabs, with the film still strained.", "shortest_distance_across_A": "The shortest distance between an atom of the substrate and one of the film.", "interface_dipole_eV": "How far joining raises the film's levels against the substrate's, from where a common vacuum level puts them."}, "search": ["the learned potential PET-MAD, with D3's dispersion, relaxed 32 placings, and has a work of separation of 0.32 J/m² for this one", "PbO ends, before relaxing and in one cell of its face, in Pb₂, O₂ at 0.6 Å, O₂ at 2.2 Å, Pb₂ at 2.7 Å", "NaN₃ ends, before relaxing and in one cell of its face, in N, NaN at 0.4 Å, N at 0.9 Å, N at 2.9 Å"], "other_endings": [], "bonding": "shortest distance across 3.34 Å (N–Pb, the film's atom first); contacts within 1.17 times their covalent radii and 0.7 Å of both atoms' shortest: Na–Pb 3.8 per nm² at 3.38–3.52 Å", "structure": {"cell_A": [[0.0, 5.502, 0.0], [-14.172, 0.0, 0.0], [0.0, 0.0, 56.0]], "symbols": "Pb Pb O O O O Pb Pb Pb Pb O O O O Pb Pb Pb Pb O O O O Pb Pb Pb Pb O O O O Pb Pb Pb Pb O O O O Pb Pb Pb Pb O O O O Pb Pb Pb Pb O O O O Pb Pb Pb Pb O O O O Pb Pb Pb Pb O O O O Pb Pb Pb Pb O O O O Pb Pb Pb Pb O O O O Pb Pb Pb Pb O O O O Pb Pb N Na N N N Na N N N Na N N N Na N N N Na N N N Na N N N Na N N N Na N N N Na N N N Na N N N Na N N N Na N N N Na N N N Na N N N Na N N N Na N N N Na N N N Na N N N Na N N N Na N N N Na N N N Na N N N Na N N N Na N N N Na N N N Na N N N Na N N N Na N N", "substrate_atoms": 96, "positions_from_the_learned_potential_A": [[-5.89, 2.79, 7.41], [-8.25, 5.42, 7.4], [-5.89, 4.98, 7.97], [-8.25, 3.23, 7.97], [-8.26, 0.49, 9.56], [-5.89, 2.22, 9.56], [-8.25, 2.67, 10.13], [-5.89, 0.04, 10.12], [-5.9, 2.81, 13.34], [-8.27, 5.44, 13.34], [-5.9, 5.0, 13.91], [-8.27, 3.25, 13.91], [-8.27, 0.5, 15.5], [-5.9, 2.25, 15.5], [-8.27, 2.69, 16.07], [-5.9, 0.06, 16.07], [-5.9, 2.81, 19.25], [-8.27, 5.44, 19.25], [-5.9, 5.0, 19.82], [-8.27, 3.25, 19.82], [-8.27, 0.5, 21.41], [-5.9, 2.25, 21.41], [-8.27, 2.69, 21.98], [-5.9, 0.06, 21.98], [-5.92, 3.01, 25.2], [-8.28, 0.15, 25.24], [-5.9, 5.2, 25.77], [-8.26, 3.46, 25.77], [-8.27, 0.69, 27.41], [-5.91, 2.44, 27.35], [-8.28, 2.89, 27.95], [-5.9, 0.26, 27.93], [-1.17, 2.79, 7.41], [-3.53, 5.42, 7.4], [-1.17, 4.98, 7.97], [-3.53, 3.23, 7.97], [-3.53, 0.49, 9.56], [-1.17, 2.22, 9.56], [-3.53, 2.67, 10.13], [-1.17, 0.04, 10.12], [-1.18, 2.81, 13.34], [-3.54, 5.44, 13.34], [-1.18, 5.0, 13.91], [-3.54, 3.25, 13.91], [-3.54, 0.5, 15.5], [-1.18, 2.25, 15.5], [-3.54, 2.69, 16.07], [-1.18, 0.06, 16.07], [-1.18, 2.81, 19.25], [-3.54, 5.44, 19.25], [-1.18, 5.0, 19.82], [-3.54, 3.25, 19.82], [-3.54, 0.5, 21.41], [-1.18, 2.25, 21.41], [-3.54, 2.69, 21.98], [-1.18, 0.06, 21.98], [-1.19, 3.02, 25.22], [-3.55, 0.15, 25.21], [-1.18, 5.21, 25.79], [-3.54, 3.47, 25.75], [-3.53, 0.73, 27.36], [-1.18, 2.47, 27.38], [-3.57, 2.92, 27.92], [-1.19, 0.29, 27.94], [-10.62, 2.79, 7.41], [-12.98, 5.42, 7.4], [-10.62, 4.98, 7.97], [-12.98, 3.23, 7.97], [-12.98, 0.49, 9.56], [-10.62, 2.22, 9.56], [-12.98, 2.67, 10.13], [-10.61, 0.04, 10.12], [-10.63, 2.81, 13.34], [-12.99, 5.44, 13.34], [-10.63, 5.0, 13.91], [-12.99, 3.25, 13.91], [-12.99, 0.5, 15.5], [-10.63, 2.25, 15.5], [-12.99, 2.69, 16.07], [-10.63, 0.06, 16.07], [-10.63, 2.81, 19.25], [-12.99, 5.44, 19.25], [-10.63, 5.0, 19.82], [-12.99, 3.25, 19.82], [-12.99, 0.5, 21.41], [-10.63, 2.25, 21.41], [-12.99, 2.69, 21.98], [-10.63, 0.06, 21.98], [-10.63, 3.01, 25.2], [-13.0, 0.15, 25.21], [-10.63, 5.2, 25.77], [-12.98, 3.47, 25.75], [-13.0, 0.73, 27.36], [-10.62, 2.44, 27.35], [-12.99, 2.92, 27.92], [-10.66, 0.26, 27.93], [-13.59, 2.33, 48.6], [-11.81, 3.92, 48.27], [-13.58, 1.19, 48.31], [-13.58, 0.05, 48.03], [-11.81, 3.56, 45.83], [-13.58, 5.2, 45.5], [-11.81, 2.45, 45.45], [-11.8, 1.34, 45.07], [-13.57, 4.72, 43.06], [-11.8, 0.87, 42.62], [-13.57, 3.62, 42.62], [-13.57, 2.53, 42.18], [-11.8, 0.37, 40.21], [-13.57, 2.03, 39.77], [-11.8, 4.78, 39.77], [-11.8, 3.68, 39.33], [-13.57, 1.52, 37.36], [-11.8, 3.18, 36.92], [-13.57, 0.43, 36.92], [-13.57, 4.84, 36.48], [-11.8, 2.71, 34.45], [-13.57, 4.36, 34.07], [-11.79, 1.61, 34.07], [-11.79, 0.5, 33.69], [-13.59, 3.96, 31.54], [-11.82, 0.12, 31.29], [-13.59, 2.82, 31.24], [-13.59, 1.7, 30.92], [-2.96, 2.33, 48.6], [-1.19, 3.92, 48.27], [-2.96, 1.19, 48.31], [-2.95, 0.05, 48.03], [-1.19, 3.56, 45.83], [-2.95, 5.2, 45.5], [-1.18, 2.45, 45.45], [-1.17, 1.34, 45.07], [-2.94, 4.72, 43.06], [-1.17, 0.87, 42.62], [-2.94, 3.62, 42.62], [-2.94, 2.53, 42.18], [-1.17, 0.37, 40.21], [-2.94, 2.03, 39.77], [-1.17, 4.78, 39.77], [-1.17, 3.68, 39.33], [-2.94, 1.52, 37.36], [-1.17, 3.18, 36.92], [-2.94, 0.43, 36.92], [-2.94, 4.84, 36.48], [-1.18, 2.72, 34.46], [-2.95, 4.36, 34.07], [-1.18, 1.61, 34.09], [-1.17, 0.49, 33.72], [-2.95, 3.96, 31.53], [-1.17, 0.09, 31.33], [-2.93, 2.83, 31.24], [-2.92, 1.7, 30.92], [-6.51, 2.33, 48.6], [-4.73, 3.92, 48.27], [-6.5, 1.19, 48.31], [-6.49, 0.05, 48.03], [-4.73, 3.56, 45.83], [-6.49, 5.2, 45.5], [-4.72, 2.45, 45.45], [-4.71, 1.34, 45.07], [-6.49, 4.72, 43.06], [-4.72, 0.87, 42.62], [-6.49, 3.62, 42.62], [-6.49, 2.53, 42.18], [-4.72, 0.37, 40.21], [-6.49, 2.03, 39.77], [-4.72, 4.78, 39.77], [-4.72, 3.68, 39.33], [-6.49, 1.52, 37.36], [-4.72, 3.18, 36.92], [-6.49, 0.43, 36.92], [-6.49, 4.84, 36.48], [-4.73, 2.71, 34.45], [-6.49, 4.36, 34.05], [-4.73, 1.61, 34.07], [-4.72, 0.5, 33.69], [-6.49, 4.0, 31.43], [-4.7, 0.12, 31.28], [-6.48, 2.87, 31.13], [-6.48, 1.74, 30.83], [-10.05, 2.33, 48.6], [-8.27, 3.92, 48.27], [-10.04, 1.19, 48.31], [-10.04, 0.05, 48.03], [-8.27, 3.56, 45.83], [-10.04, 5.2, 45.5], [-8.26, 2.45, 45.45], [-8.26, 1.34, 45.07], [-10.03, 4.72, 43.06], [-8.26, 0.87, 42.62], [-10.03, 3.62, 42.62], [-10.03, 2.53, 42.18], [-8.26, 0.37, 40.21], [-10.03, 2.03, 39.77], [-8.26, 4.78, 39.77], [-8.26, 3.68, 39.33], [-10.03, 1.52, 37.36], [-8.26, 3.18, 36.92], [-10.03, 0.43, 36.92], [-10.03, 4.84, 36.48], [-8.27, 2.71, 34.43], [-10.03, 4.36, 34.05], [-8.26, 1.61, 34.05], [-8.26, 0.5, 33.66], [-10.04, 4.0, 31.44], [-8.26, 0.14, 31.25], [-10.05, 2.87, 31.14], [-10.04, 1.74, 30.84]], "relaxed_positions_A": [[-5.89, 2.79, 7.41], [-8.25, 5.42, 7.4], [-5.89, 4.98, 7.97], [-8.25, 3.23, 7.97], [-8.26, 0.49, 9.56], [-5.89, 2.22, 9.56], [-8.25, 2.67, 10.13], [-5.89, 0.04, 10.12], [-5.9, 2.81, 13.34], [-8.27, 5.44, 13.34], [-5.9, 5.0, 13.91], [-8.27, 3.25, 13.91], [-8.27, 0.5, 15.5], [-5.9, 2.25, 15.5], [-8.27, 2.69, 16.07], [-5.9, 0.06, 16.07], [-5.9, 2.81, 19.25], [-8.27, 5.44, 19.25], [-5.9, 5.0, 19.82], [-8.27, 3.25, 19.82], [-8.27, 0.5, 21.41], [-5.9, 2.25, 21.41], [-8.27, 2.69, 21.98], [-5.9, 0.06, 21.98], [-5.92, 3.02, 25.2], [-8.27, 0.15, 25.24], [-5.91, 5.21, 25.78], [-8.27, 3.47, 25.8], [-8.27, 0.7, 27.41], [-5.92, 2.45, 27.35], [-8.27, 2.89, 27.96], [-5.89, 0.27, 27.92], [-1.17, 2.79, 7.41], [-3.53, 5.42, 7.4], [-1.17, 4.98, 7.97], [-3.53, 3.23, 7.97], [-3.53, 0.49, 9.56], [-1.17, 2.22, 9.56], [-3.53, 2.67, 10.13], [-1.17, 0.04, 10.12], [-1.18, 2.81, 13.34], [-3.54, 5.44, 13.34], [-1.18, 5.0, 13.91], [-3.54, 3.25, 13.91], [-3.54, 0.5, 15.5], [-1.18, 2.25, 15.5], [-3.54, 2.69, 16.07], [-1.18, 0.06, 16.07], [-1.18, 2.81, 19.25], [-3.54, 5.44, 19.25], [-1.18, 5.0, 19.82], [-3.54, 3.25, 19.82], [-3.54, 0.5, 21.41], [-1.18, 2.25, 21.41], [-3.54, 2.69, 21.98], [-1.18, 0.06, 21.98], [-1.19, 3.03, 25.21], [-3.55, 0.15, 25.2], [-1.18, 5.22, 25.79], [-3.55, 3.47, 25.76], [-3.53, 0.74, 27.34], [-1.18, 2.48, 27.37], [-3.56, 2.92, 27.92], [-1.18, 0.3, 27.92], [-10.62, 2.79, 7.41], [-12.98, 5.42, 7.4], [-10.62, 4.98, 7.97], [-12.98, 3.23, 7.97], [-12.98, 0.49, 9.56], [-10.62, 2.22, 9.56], [-12.98, 2.67, 10.13], [-10.61, 0.04, 10.12], [-10.63, 2.81, 13.34], [-12.99, 5.44, 13.34], [-10.63, 5.0, 13.91], [-12.99, 3.25, 13.91], [-12.99, 0.5, 15.5], [-10.63, 2.25, 15.5], [-12.99, 2.69, 16.07], [-10.63, 0.06, 16.07], [-10.63, 2.81, 19.25], [-12.99, 5.44, 19.25], [-10.63, 5.0, 19.82], [-12.99, 3.25, 19.82], [-12.99, 0.5, 21.41], [-10.63, 2.25, 21.41], [-12.99, 2.69, 21.98], [-10.63, 0.06, 21.98], [-10.62, 3.02, 25.2], [-13.0, 0.15, 25.2], [-10.63, 5.21, 25.78], [-12.99, 3.47, 25.76], [-13.0, 0.74, 27.34], [-10.62, 2.45, 27.35], [-12.98, 2.92, 27.92], [-10.65, 0.27, 27.92], [-13.59, 2.27, 48.55], [-11.82, 3.87, 48.22], [-13.59, 1.14, 48.27], [-13.58, -0.0, 47.98], [-11.82, 3.5, 45.78], [-13.58, 5.15, 45.45], [-11.81, 2.39, 45.4], [-11.8, 1.28, 45.02], [-13.58, 4.66, 43.01], [-11.8, 0.82, 42.58], [-13.58, 3.57, 42.57], [-13.58, 2.47, 42.14], [-11.8, 0.31, 40.16], [-13.58, 1.97, 39.72], [-11.8, 4.72, 39.72], [-11.8, 3.63, 39.29], [-13.58, 1.47, 37.31], [-11.8, 3.13, 36.87], [-13.58, 0.37, 36.87], [-13.58, 4.78, 36.44], [-11.8, 2.69, 34.41], [-13.57, 4.33, 34.03], [-11.8, 1.58, 34.04], [-11.79, 0.47, 33.67], [-13.58, 3.97, 31.53], [-11.81, 0.1, 31.24], [-13.59, 2.82, 31.27], [-13.59, 1.69, 30.97], [-2.96, 2.27, 48.55], [-1.19, 3.87, 48.22], [-2.96, 1.14, 48.27], [-2.95, -0.0, 47.98], [-1.19, 3.5, 45.78], [-2.95, 5.15, 45.45], [-1.18, 2.39, 45.4], [-1.17, 1.28, 45.02], [-2.95, 4.66, 43.01], [-1.18, 0.82, 42.58], [-2.95, 3.57, 42.57], [-2.95, 2.47, 42.14], [-1.18, 0.31, 40.16], [-2.95, 1.97, 39.72], [-1.18, 4.72, 39.72], [-1.18, 3.63, 39.29], [-2.95, 1.47, 37.31], [-1.18, 3.13, 36.87], [-2.95, 0.37, 36.87], [-2.95, 4.78, 36.44], [-1.18, 2.7, 34.41], [-2.95, 4.33, 34.03], [-1.18, 1.58, 34.06], [-1.17, 0.46, 33.71], [-2.95, 3.97, 31.53], [-1.17, 0.08, 31.3], [-2.93, 2.82, 31.27], [-2.93, 1.69, 30.97], [-6.51, 2.27, 48.55], [-4.73, 3.87, 48.22], [-6.5, 1.14, 48.27], [-6.5, -0.0, 47.98], [-4.73, 3.5, 45.78], [-6.49, 5.15, 45.45], [-4.72, 2.39, 45.4], [-4.72, 1.28, 45.02], [-6.49, 4.66, 43.01], [-4.72, 0.82, 42.58], [-6.49, 3.57, 42.57], [-6.49, 2.47, 42.14], [-4.72, 0.31, 40.16], [-6.49, 1.97, 39.72], [-4.72, 4.72, 39.72], [-4.72, 3.63, 39.29], [-6.49, 1.47, 37.31], [-4.72, 3.13, 36.87], [-6.49, 0.37, 36.87], [-6.49, 4.78, 36.44], [-4.73, 2.69, 34.41], [-6.5, 4.34, 34.0], [-4.73, 1.58, 34.04], [-4.73, 0.47, 33.66], [-6.49, 4.0, 31.46], [-4.71, 0.1, 31.24], [-6.48, 2.86, 31.18], [-6.48, 1.73, 30.89], [-10.05, 2.27, 48.55], [-8.27, 3.87, 48.22], [-10.04, 1.14, 48.27], [-10.04, -0.0, 47.98], [-8.27, 3.5, 45.78], [-10.04, 5.15, 45.45], [-8.27, 2.39, 45.4], [-8.26, 1.28, 45.02], [-10.03, 4.66, 43.01], [-8.26, 0.82, 42.58], [-10.03, 3.57, 42.57], [-10.03, 2.47, 42.14], [-8.26, 0.31, 40.16], [-10.03, 1.97, 39.72], [-8.26, 4.72, 39.72], [-8.26, 3.63, 39.29], [-10.03, 1.47, 37.31], [-8.26, 3.13, 36.87], [-10.03, 0.37, 36.87], [-10.03, 4.78, 36.44], [-8.26, 2.69, 34.4], [-10.02, 4.34, 34.0], [-8.26, 1.58, 34.01], [-8.26, 0.48, 33.62], [-10.03, 4.0, 31.46], [-8.26, 0.12, 31.17], [-10.04, 2.86, 31.18], [-10.04, 1.73, 30.89]], "largest_force_eV_per_A": 0.044}, "run_times": ["structure search with the learned potential PET-MAD and D3 (208 atoms): 467 s on 16 vCPUs (Intel Xeon).", "r²SCAN+rVV10 potentials and edges of a bulk crystal in our DFT code, 2 runs (4 to 8 atoms): 3 s each on 16 vCPUs (AMD EPYC).", "HSE06 band edges of a bulk crystal in our DFT code, 2 runs (4 to 8 atoms): 5 to 7 s each on 16 vCPUs (AMD EPYC).", "r²SCAN+rVV10 relaxation of a slab in our DFT code, 3 runs (96 to 208 atoms): 120 to 833 s each on 16 vCPUs (Intel Xeon).", "r²SCAN+rVV10 single point of a slab in our DFT code, 3 runs (96 to 208 atoms): 50 to 270 s each on 16 vCPUs (Intel Xeon)."]}